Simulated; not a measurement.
{"step": "Al(CH3)2* → Al(CH3)* + CH3*", "face": "NiAl(110)", "method": "r²SCAN+rVV10 single points in two plane-wave PAW programs, our DFT code and VASP 6.6.1 (at 600 eV, mostly on its GW or hard potentials, with real-space projectors and from a rough start in RPBE), on a saddle and the minima on its two sides, as rev-vdW-DF2 made them from a learned potential's path. They share the slab of 64 atoms, the k-mesh and the smearing. Both values are without spin, so that they can be compared. rev-vdW-DF2 found no moment at the saddle, though r²SCAN may have a lower, magnetic state. The minima needn't be the lowest states of the reactants and products, and a star marks what is adsorbed. This tests the programs, and says nothing of the functional's own error.", "bonded": {"before": "Al to 2 Al and 2 Ni", "top": "Al to 2 Al and 2 Ni; C to 1 Al", "after": "Al to 2 Al and 2 Ni; C to 1 Al and 1 Ni"}, "top_above_the_minimum_before_it_eV": {"our DFT code": 0.358, "VASP": 0.345, "difference": "0.013 eV, 3.7% of their mean size"}, "top_above_the_minimum_after_it_eV": {"our DFT code": 0.096, "VASP": 0.095, "difference": "0.001 eV, of values near zero"}, "run_times": ["r²SCAN+rVV10 single point on a slab in our DFT code, with a search for lower electronic states, 3 runs (73 atoms): 118 to 128 s each on 16 vCPUs (AMD EPYC)."]}